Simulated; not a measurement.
{"property": "ideal shear strength", "host": "Au", "host_structure": "fcc", "load": "shear on (1 1 1) along [1 -1 0]", "series": ["Ideal strengths of fcc Au", "The ideal strength of fcc crystals in shear on (1 1 1) along [1 -1 0]"], "definition": "The crystal's (1 1 1) planes, whose normal is z, are sheared evenly towards [1 -1 0], which is x, with its atoms and the other five stresses relaxed. The ideal strength is the first peak of the true stress against the engineering strain, along a path that keeps the cell's periodicity and the symmetry that the load leaves. It is an upper bound for a crystal with no defects, and real ones usually fail far below it.", "method": "r²SCAN, PBEsol and RPBE each relaxed the crystal and followed its own path, in VASP 6.6.1 (a patched build), in a cell of 1 atom with 35,937 k-points and Methfessel–Paxton smearing of 0.3 eV. All values are from plane waves to 600 eV and the PAW dataset Au_sv_GW. Stresses were corrected for the basis's Pulay stress. An optimiser of ours relaxed whatever the load's symmetry leaves free, until what was left should change the stress by about 1% or 0.02 GPa, though a point, even the peak, can be some 6% high where the crystal is about to give way. The highest point was then nudged, within that symmetry, and relaxed again more tightly. A fall of under 2% or 0.12 GPa isn't counted as a peak. The peak is the highest calculated point, so its strain can be off by half a step, and its stress can be about 2% low. The runs had no spin. r²SCAN's path was tested near its highest stress, and further back if it was unstable there. The test took the phonons by finite displacements (Phonopy), at the 32 wavevectors of a supercell of 32 atoms with 224 k-points, and long waves in every direction from the elastic constants under that stress. It misses instabilities at other wavevectors, and any that has healed by that strain. Wavevectors are in the conventional cell's reciprocal vectors. There is no spin–orbit coupling, zero-point motion or temperature.", "known_errors": "On the cases calculated so far, the main method missed its check against published measurements, most of them taken from abstracts or at second hand: a crystal's lowest limit in shear differed from the stress at an indenter's first pop-in by 38% (1.9 GPa) at the median of 22 crystals, and was the higher in 12, and the order was right in 83% of the pairs whose measurements differ by over 30%. In a sample of cases, a finer k-mesh with less smearing moved most peaks by under 1%, but several metals' by up to 7%. Where a curve pauses, the mesh can also decide whether that pause counts as the first peak, and so change the value severalfold. Single points in a second code, our DFT code, on the same structures gave most peak stresses within 2%, and all over 1 GPa within 6%. A metal's first slope is less certain than its peak. ", "doubts": ["Some of these results are doubtful; see the notes after them."], "peak_stress_GPa": {"r2SCAN": 0.64, "PBEsol": 0.86, "RPBE": 0.6}, "strain_at_the_peak_percent": {"r2SCAN": 8.3, "PBEsol": 8.8, "RPBE": 8.8}, "how_the_path_ends": {"r2SCAN, PBEsol and RPBE": "The stress passes through a smooth peak."}, "earlier_instability": "In r²SCAN no tested phonon or long wave is clearly unstable at a strain of 7.0%, where the stress is 98% of its highest.", "peak_stress_over_modulus_under_this_load_r2SCAN": 0.052, "unstrained_crystal": {"space_group": "Fm-3m (225)", "conventional_cell_to_which_the_indices_refer": {"r2SCAN": {"a_ang": 4.125}, "PBEsol": {"a_ang": 4.084}, "RPBE": {"a_ang": 4.2}}, "structure_r2SCAN": {"cell_ang": [[-1.458, -0.842, 2.382], [1.458, -0.842, 2.382], [0.0, 1.684, 2.382]], "atoms_ang": ["Au 0.000 0.000 0.000"]}}, "path_r2SCAN": {"columns": ["strain_percent", "stress_GPa", "energy_meV_per_atom", "volume_change_percent", "strain_along_z_percent", "the_Au–Au_bond_that_stretches_most_ang"], "rows": ["0.0 | 0.0 | 0.0 | 0.0 | 0.0 | 2.917", "1.4 | 0.17 | 0.1 | 0.0 | 0.0 | 2.932", "3.5 | 0.42 | 0.8 | 0.0 | 0.1 | 2.959", "5.2 | 0.56 | 1.7 | 0.1 | 0.3 | 2.986", "6.1 | 0.6 | 2.3 | 0.1 | 0.5 | 3.002", "7.0 | 0.63 | 2.9 | 0.1 | 0.6 | 3.018", "8.3 | 0.64 | 3.8 | 0.2 | 0.9 | 3.044", "9.4 | 0.63 | 4.6 | 0.2 | 1.1 | 3.066", "10.5 | 0.6 | 5.3 | 0.3 | 1.4 | 3.09", "14.0 | 0.48 | 7.4 | 0.4 | 2.2 | 3.166"]}, "tests_of_stability_r2SCAN": {"columns": ["strain_percent", "lowest_phonon", "stiffness_of_the_softest_long_wave_GPa"], "rows": ["7.0 | 1.06 THz at q = (0.5, 0, 0) | 1.9"]}, "path_PBEsol_strain_percent_and_stress_GPa": "0.0 0.0; 1.4 0.22; 3.5 0.53; 7.0 0.81; 8.8 0.86; 10.5 0.84; 14.0 0.74; 17.5 0.56", "path_RPBE_strain_percent_and_stress_GPa": "0.0 0.0; 1.4 0.16; 3.5 0.38; 5.2 0.51; 6.1 0.55; 7.0 0.58; 8.8 0.6; 10.5 0.58; 14.0 0.47; 17.5 0.35", "at_the_highest_stress_r2SCAN": {"space_group": "P-1 (2)", "stresses_xx_yy_zz_yz_xz_xy_GPa_tension_positive": [-0.03, 0.0, 0.01, 0.01, 0.64, 0.0], "bonds_in_the_cell_with_their_lengths_unstrained_and_here_ang": ["1 Au–Au: 2.92 to 3.04", "1 Au–Au: 2.92 to 2.94", "1 Au–Au: 2.92 to 2.90", "2 Au–Au: 2.92 to 2.89", "1 Au–Au: 2.92 to 2.87"], "structure": {"cell_ang": [[-1.267, -0.918, 2.403], [1.626, -0.918, 2.403], [0.234, 1.609, 2.403]], "atoms_ang": ["Au 0.000 0.000 0.000"]}}, "notes_on_the_results": {"doubts": ["The peak in r²SCAN, PBEsol and RPBE is under 1.5 GPa. The k-mesh can move a metal's stress by a few tenths of a GPa, so it is rough, and may be a ripple that hides a later peak."]}, "run_times": ["r²SCAN relaxation of the crystal, in VASP (1 atoms): 191 s on 16 vCPUs (Intel Xeon).", "r²SCAN relaxations along the path, in VASP, 10 runs (1 atoms): 1,764 to 7,963 s each on 16 vCPUs (AMD EPYC).", "r²SCAN phonons and stiffness of the unstrained crystal, in VASP (32 atoms): 8,925 s on 32 vCPUs (AMD EPYC).", "r²SCAN phonons and stiffness of the strained crystal, in VASP (32 atoms): 23,974 s on 32 vCPUs (Intel Xeon).", "PBEsol relaxation of the crystal, in VASP (1 atoms): 60 s on 16 vCPUs (AMD EPYC).", "PBEsol relaxations along the path, in VASP, 7 runs (1 atoms): 1,683 to 4,226 s each on 16 vCPUs (AMD EPYC, Intel Xeon).", "RPBE relaxation of the crystal, in VASP (1 atoms): 42 s on 16 vCPUs (Intel Xeon).", "RPBE relaxations along the path, in VASP, 8 runs (1 atoms): 1,522 to 4,489 s each on 16 vCPUs (AMD EPYC, Intel Xeon)."]}